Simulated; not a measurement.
{"material": "Fd-3m ZrMo₂(111) on P-3m1 La₂O₃(0001)", "family": "metals on semiconductors and insulators", "design": {"substrate": "La2O3", "film": "ZrMo2", "fit": 1}, "method": "One abrupt interface between two stoichiometric slabs in vacuum, at 0 K, with the film strained to the substrate. Indices are on the axes of each space group's standard setting. Each crystal was relaxed beforehand in r²SCAN+rVV10 in VASP. The learned potential PET-MAD ranked its faces and endings, and with D3 chose the arrangement, and but for magnetic metals and some other magnets set the film's thinning and inner displacements and each slab's far face, which DFT holds as they are. r²SCAN+rVV10 in our DFT code (PAW, 480 eV, dipole correction) relaxed up to 6 Å on each side of the interface, and the same atoms of each slab alone, for up to three pairs of endings. The values are those of the pair with the highest work of separation less the cost of its two cuts, which is the potential's less what the bare slabs gain in DFT. Band edges are those of the unstrained bulk crystals in HSE06, plus any spin–orbit shift from r²SCAN in VASP, lined up by the atoms' potentials in each slab's middle, and followed to the interface along any field there.", "check_against_measurements": {"summary": "The barriers were compared with published measurements on 249 pairs, whatever face was measured and with a pair's two barriers related by its measured gap, and were 0.45 eV off for electrons and 0.53 for holes (root mean square), with the largest misses on wide gaps. Their differences between two substrates under one metal beat predicting none, though for electrons only narrowly without the gaps of over 5 eV, but those between two metals on one substrate didn't: they were 0.44 eV off against 0.38, though 70% of those measured at 0.2 eV or more had the right sign. The works were compared with those of 62 pairs, mostly from liquid drops on ceramics or glass and then raised by 28% (the median by which the solid metals' calculated surface energies exceed their liquids' measured surface tensions), and were 0.76 J/m² too high on average, most of all on nitrides, SiC and diamond, and their differences were worse than predicting none (1.04 against 0.54 J/m²). The dipole is unchecked. Where two metals' barriers were calculated to differ by 0.65 eV or more, the measured difference was typically a third of that, so a ranking of metals is the calculation's, and may not hold in real contacts. The 25 electron barriers that were calculated at 0.6 eV or less, with 1.5 eV or more for holes, were 0.5 eV too low on average. About a fifth of the library was added after this comparison: most of its magnets, ordered alloys and semimetals, every crystal of over 24 atoms, and those with Pr, Nd or a noble gas. Eleven electron barriers with those metals, seven of them Cr's, were then 0.77 eV off, or 0.43 without Cr on BN, which was 2.2 eV too low. Three more were stopped unfinished.", "properties": {"electron barrier": {"bar": "missed, with an error in a change of substrate of 0.63 eV, against a bar of 0.40 and 1.31 for predicting no change", "least_change_taken_as_resolved": "0.65 eV"}, "hole barrier": {"bar": "missed, with an error in a change of substrate of 0.80 eV, against a bar of 0.40 and 1.71 for predicting no change", "least_change_taken_as_resolved": "0.8 eV"}}, "failed": {"a barrier's change between two metals on one substrate": "an error of 0.44 eV, against a bar of 0.40 and 0.38 for predicting no change", "work of separation": "an error in a change of 1.04 J/m², against a bar of 0.45 and 0.54 for predicting no change"}}, "known_limit": "Against measurements of liquid metals on crystals with a gap, this method's works of separation did worse than predicting no change. They are those of ideal, clean faces, and can be many times the measured ones, above all on diamond, SiC and nitrides.", "warnings": ["Nothing tests how far the two crystals would react in time, or whether this interface could be grown. Other faces, endings or oxygen contents can give very different values."], "substrate": {"formula": "La2O3", "space_group": "P-3m1", "lattice_lengths_A": [3.924, 3.924, 6.077], "face": "(0001)", "cells_in_the_ending": 1, "outer_planes_before_relaxing": "O, La at 0.7 Å, O at 2.1 Å", "on_the_relaxed_bare_face": "each element's outermost atom lies at a depth of 0.0 Å for O and 0.6 Å for La", "hse06_gap_eV": 5.27, "r2scan_rvv10_gap_without_spin_orbit_coupling_eV": 4.18, "spin_orbit_coupling_included": true, "bare_ionisation_energy_eV": 6.37, "bare_electron_affinity_eV": 1.09}, "film": {"formula": "ZrMo2", "space_group": "Fd-3m", "lattice_lengths_A": [7.587, 7.587, 7.587], "face": "(111)", "cells_in_the_ending": 1, "outer_planes_before_relaxing": "Mo₃, Zr at 1.6 Å, Mo at 2.2 Å, Zr at 2.7 Å", "on_the_relaxed_bare_face": "each element's outermost atom lies at a depth of 0.0 Å for Mo and 1.6 Å for Zr", "note": "The lattice lengths are the unstrained crystal's, and the bare levels the strained film's.", "bare_work_function_eV": 4.9}, "fit": "4 cells of ZrMo₂(111) on 7 of La₂O₃(0001), with [01-1] along [5-4-10], in 93.3 Å² and 177 atoms; the film is strained by −3.2% and −3.2% in the plane and +2.5% along its normal", "values": {"electron_barrier_eV": 1.4, "hole_barrier_eV": 3.87, "work_of_separation_J_per_m2": 1.84, "shortest_distance_across_A": 2.05, "interface_dipole_eV": 2.4}, "standard_errors": {"work_of_separation_J_per_m2": 0.01, "electron_barrier_eV": 0.02, "hole_barrier_eV": 0.02, "interface_dipole_eV": 0.58, "shortest_distance_across_A": 0.05}, "definitions": {"electron_barrier_eV": "The substrate's conduction edge less the Fermi level.", "hole_barrier_eV": "The Fermi level less the substrate's valence edge.", "work_of_separation_J_per_m2": "The energy to part the interface into two relaxed slabs, with the film still strained.", "shortest_distance_across_A": "The shortest distance between an atom of the substrate and one of the film.", "interface_dipole_eV": "How far joining raises the film's levels against the substrate's, from where a common vacuum level puts them.", "standard_errors": "Rough allowances for tied endings, a field in a slab, charge in r²SCAN's bands or a semimetal's gap on the k-mesh. They aren't statistical, and leave out the method's own error."}, "search": ["the learned potential PET-MAD, with D3's dispersion, relaxed 48 placings of 3 pairs of endings, and has a work of separation of 2.10 J/m² for this one", "La₂O₃ ends, before relaxing and in one cell of its face, in O, La at 0.7 Å, O at 2.1 Å", "ZrMo₂ ends, before relaxing and in one cell of its face, in Mo₃, Zr at 1.6 Å, Mo at 2.2 Å, Zr at 2.7 Å"], "other_endings": ["in the same DFT with ZrMo₂ ending in Zr, Mo at 0.5 Å, Zr at 1.1 Å, Mo₃ at 2.7 Å, which ranks 0.07 J/m² behind: electron barrier 1.36 eV, hole barrier 3.91 eV, dipole +1.24 eV and work of separation 1.83 J/m², with a bare work function of 3.70 eV for ZrMo₂ and Zr–O nearest across (its joined cell's furthest atom, of O, moved 0.81 Å)", "in the same DFT with ZrMo₂ ending in Zr, Mo₃ at 1.6 Å, which ranks 0.56 J/m² behind: electron barrier 1.47 eV, hole barrier 3.81 eV, dipole +0.29 eV and work of separation 1.50 J/m², with a bare work function of 2.85 eV for ZrMo₂ and Zr–O nearest across (its joined cell's furthest atom, of O, moved 1.02 Å)", "another pair of endings ties with the first, in this ranking or in the potential's alone, so its values could have come first"], "bonding": "shortest distance across 2.05 Å (Mo–O, the film's atom first); contacts within 1.17 times their covalent radii and 0.7 Å of both atoms' shortest: Mo–O 9.6 per nm² at 2.05–2.27 Å, Mo–La 4.3 per nm² at 3.10–3.89 Å", "structure": {"cell_A": [[-1.962, 10.195, 0.0], [-7.848, -6.797, 0.0], [0.0, 0.0, 44.8]], "symbols": "O La O La O O La O La O O La O La O O La O La O O La O La O O La O La O O La O La O O La O La O O La O La O O La O La O O La O La O O La O La O O La O La O O La O La O O La O La O O La O La O O La O La O O La O La O O La O La O O La O La O O La O La O Zr Mo Zr Mo Mo Mo Zr Mo Zr Mo Mo Mo Zr Mo Zr Mo Mo Mo Zr Mo Zr Mo Mo Mo Zr Mo Zr Mo Mo Mo Zr Mo Zr Mo Mo Mo Zr Mo Zr Mo Mo Mo Zr Mo Zr Mo Mo Mo Zr Mo Zr Mo Mo Mo Zr Mo Zr Mo Mo Mo Zr Mo Zr Mo Mo Mo Zr Mo Zr Mo Mo Mo", "substrate_atoms": 105, "positions_from_the_learned_potential_A": [[-5.89, -1.14, 7.24], [-3.93, -2.27, 7.87], [-5.88, -3.39, 9.4], [-5.89, -1.13, 10.9], [-3.92, -2.26, 11.57], [-5.89, -1.13, 13.34], [-3.92, -2.27, 14.0], [-5.89, -3.4, 15.49], [-5.89, -1.13, 16.98], [-3.92, -2.27, 17.63], [-5.89, -1.12, 19.36], [-3.92, -2.28, 20.01], [-5.85, -3.31, 21.75], [-5.6, -1.19, 23.23], [-3.51, -2.62, 24.24], [-7.85, 2.26, 7.24], [-5.89, 1.13, 7.87], [-7.85, 0.01, 9.4], [-7.85, 2.26, 10.9], [-5.88, 1.13, 11.57], [-7.85, 2.27, 13.34], [-5.89, 1.13, 14.0], [-7.85, 0.0, 15.49], [-7.85, 2.27, 16.98], [-5.89, 1.13, 17.63], [-7.84, 2.23, 19.58], [-5.84, 1.06, 20.1], [-7.34, -0.34, 21.86], [-7.6, 2.15, 23.15], [-5.47, 1.15, 23.76], [-3.93, 2.26, 7.24], [-1.96, 1.13, 7.87], [-3.92, 0.01, 9.4], [-3.93, 2.26, 10.9], [-1.96, 1.13, 11.57], [-3.92, 2.27, 13.34], [-1.96, 1.13, 14.0], [-3.92, 0.0, 15.49], [-3.92, 2.27, 16.98], [-1.96, 1.13, 17.63], [-3.93, 2.29, 19.52], [-1.95, 1.15, 20.04], [-3.91, -0.37, 21.62], [-3.8, 2.66, 23.19], [-2.25, 0.96, 23.83], [-5.89, 5.66, 7.24], [-3.93, 4.53, 7.87], [-5.88, 3.4, 9.4], [-5.89, 5.66, 10.9], [-3.92, 4.53, 11.57], [-5.89, 5.66, 13.34], [-3.92, 4.53, 14.0], [-5.89, 3.4, 15.49], [-5.89, 5.66, 16.98], [-3.92, 4.53, 17.63], [-5.96, 5.58, 19.44], [-3.96, 4.6, 20.05], [-5.76, 3.43, 21.78], [-5.99, 5.66, 22.89], [-3.88, 5.01, 23.75], [-7.85, -4.53, 7.24], [-7.85, 4.53, 7.87], [-7.85, -6.79, 9.4], [-7.85, -4.53, 10.9], [-7.85, 4.53, 11.57], [-7.85, -4.53, 13.34], [-7.85, 4.53, 14.0], [0.0, 0.0, 15.49], [-7.85, -4.53, 16.98], [-7.85, 4.53, 17.63], [-7.84, -4.5, 19.41], [-7.93, 4.52, 20.06], [-0.27, 0.43, 21.66], [-8.03, -4.65, 23.29], [-7.9, 4.42, 23.69], [-1.96, 5.66, 7.24], [-7.85, -2.27, 7.87], [-1.96, 3.4, 9.4], [-1.96, 5.66, 10.9], [-7.85, -2.26, 11.57], [-1.96, 5.66, 13.34], [-7.85, -2.27, 14.0], [-1.96, 3.4, 15.49], [-1.96, 5.66, 16.98], [-7.85, -2.27, 17.63], [-1.92, 5.66, 19.51], [-7.76, -2.26, 20.11], [-1.79, 3.55, 21.93], [-1.7, 5.77, 23.11], [-7.74, -2.1, 24.48], [-1.96, -1.14, 7.24], [-1.96, 7.92, 7.87], [-3.92, 6.8, 9.4], [-1.96, -1.13, 10.9], [-1.96, 7.93, 11.57], [-1.96, -1.13, 13.34], [-1.96, 7.93, 14.0], [-3.92, 6.8, 15.49], [-1.96, -1.13, 16.98], [-1.96, 7.93, 17.63], [-1.93, -1.1, 19.42], [-2.02, 7.91, 20.07], [-4.15, 6.82, 21.4], [-1.88, -1.21, 22.86], [-1.77, 7.98, 22.57], [-1.84, 7.16, 37.56], [-2.81, 4.32, 37.07], [-4.78, 6.59, 36.54], [-8.21, 0.64, 34.88], [-2.33, 5.73, 34.89], [-2.82, 8.28, 34.88], [-4.78, 6.58, 33.21], [-1.84, 7.15, 32.65], [-2.82, 4.31, 32.09], [-3.33, 6.87, 30.39], [-5.27, 5.18, 30.4], [-8.71, -0.79, 30.42], [-2.83, 4.31, 28.79], [-4.78, 6.59, 28.12], [-1.9, 7.08, 27.57], [-6.25, 6.45, 25.96], [-4.3, 8.13, 25.93], [-3.76, 5.27, 25.74], [-4.78, -1.33, 37.56], [-5.76, -4.17, 37.07], [-7.72, -1.9, 36.54], [-3.31, -1.06, 34.88], [-5.27, -2.76, 34.89], [-5.76, -0.21, 34.88], [-7.73, -1.91, 33.21], [-4.78, -1.35, 32.65], [-5.76, -4.18, 32.09], [-6.24, -1.64, 30.41], [-8.21, -3.34, 30.41], [-3.79, -2.47, 30.4], [-5.73, -4.17, 28.75], [-7.72, -1.93, 28.23], [-4.77, -1.29, 27.54], [-1.42, 4.54, 26.05], [-7.26, -0.54, 26.02], [-6.72, -3.17, 26.03], [-0.86, 2.06, 37.56], [-1.83, -0.77, 37.07], [-3.8, 1.5, 36.54], [-7.23, -4.46, 34.88], [-1.35, 0.64, 34.89], [-1.84, 3.18, 34.88], [-3.8, 1.48, 33.21], [-0.86, 2.05, 32.65], [-1.84, -0.78, 32.09], [-2.32, 1.76, 30.44], [-4.28, 0.07, 30.4], [-7.72, -5.89, 30.41], [-1.84, -0.78, 28.73], [-3.81, 1.43, 28.21], [-0.78, 2.02, 27.59], [-5.42, 1.14, 25.79], [-3.37, 2.87, 26.32], [-2.63, 0.44, 25.76], [-5.76, 3.76, 37.56], [-6.74, 0.92, 37.07], [-8.7, 3.19, 36.54], [-4.29, 4.04, 34.88], [-6.25, 2.34, 34.89], [-6.74, 4.88, 34.88], [-8.71, 3.18, 33.21], [-5.76, 3.75, 32.65], [-6.74, 0.92, 32.09], [-7.23, 3.47, 30.42], [-9.21, 1.75, 30.44], [-4.79, 2.62, 30.44], [-6.75, 0.9, 28.78], [-8.7, 3.21, 28.23], [-5.78, 3.79, 27.59], [-2.27, 9.68, 26.1], [-8.03, 4.61, 25.7], [-7.71, 2.0, 26.23]], "relaxed_positions_A": [[-5.89, -1.14, 7.24], [-3.93, -2.27, 7.87], [-5.88, -3.39, 9.4], [-5.89, -1.13, 10.9], [-3.92, -2.26, 11.57], [-5.89, -1.13, 13.34], [-3.92, -2.27, 14.0], [-5.89, -3.4, 15.49], [-5.89, -1.13, 16.98], [-3.92, -2.27, 17.63], [-5.89, -1.11, 19.34], [-3.93, -2.27, 20.04], [-5.84, -3.29, 21.68], [-5.62, -1.2, 23.26], [-3.51, -2.6, 24.2], [-7.85, 2.26, 7.24], [-5.89, 1.13, 7.87], [-7.85, 0.01, 9.4], [-7.85, 2.26, 10.9], [-5.88, 1.13, 11.57], [-7.85, 2.27, 13.34], [-5.89, 1.13, 14.0], [-7.85, 0.0, 15.49], [-7.85, 2.27, 16.98], [-5.89, 1.13, 17.63], [-7.84, 2.23, 19.57], [-5.83, 1.06, 20.15], [-7.36, -0.37, 21.8], [-7.64, 2.19, 23.13], [-5.52, 1.15, 23.69], [-3.93, 2.26, 7.24], [-1.96, 1.13, 7.87], [-3.92, 0.01, 9.4], [-3.93, 2.26, 10.9], [-1.96, 1.13, 11.57], [-3.92, 2.27, 13.34], [-1.96, 1.13, 14.0], [-3.92, 0.0, 15.49], [-3.92, 2.27, 16.98], [-1.96, 1.13, 17.63], [-3.93, 2.29, 19.51], [-1.94, 1.14, 20.08], [-3.9, -0.32, 21.57], [-3.81, 2.61, 23.15], [-2.25, 0.95, 23.8], [-5.89, 5.66, 7.24], [-3.93, 4.53, 7.87], [-5.88, 3.4, 9.4], [-5.89, 5.66, 10.9], [-3.92, 4.53, 11.57], [-5.89, 5.66, 13.34], [-3.92, 4.53, 14.0], [-5.89, 3.4, 15.49], [-5.89, 5.66, 16.98], [-3.92, 4.53, 17.63], [-5.96, 5.59, 19.41], [-3.96, 4.6, 20.08], [-5.78, 3.44, 21.73], [-5.99, 5.65, 22.92], [-3.86, 5.0, 23.69], [-7.85, -4.53, 7.24], [-7.85, 4.53, 7.87], [-7.85, -6.79, 9.4], [-7.85, -4.53, 10.9], [-7.85, 4.53, 11.57], [-7.85, -4.53, 13.34], [-7.85, 4.53, 14.0], [0.0, 0.0, 15.49], [-7.85, -4.53, 16.98], [-7.85, 4.53, 17.63], [-7.84, -4.51, 19.39], [-7.93, 4.52, 20.11], [-0.22, 0.4, 21.61], [-8.04, -4.64, 23.32], [-7.92, 4.46, 23.64], [-1.96, 5.66, 7.24], [-7.85, -2.27, 7.87], [-1.96, 3.4, 9.4], [-1.96, 5.66, 10.9], [-7.85, -2.26, 11.57], [-1.96, 5.66, 13.34], [-7.85, -2.27, 14.0], [-1.96, 3.4, 15.49], [-1.96, 5.66, 16.98], [-7.85, -2.27, 17.63], [-1.93, 5.66, 19.5], [-7.76, -2.26, 20.14], [-1.78, 3.51, 21.87], [-1.7, 5.75, 23.13], [-7.73, -2.11, 24.47], [-1.96, -1.14, 7.24], [-1.96, 7.92, 7.87], [-3.92, 6.8, 9.4], [-1.96, -1.13, 10.9], [-1.96, 7.93, 11.57], [-1.96, -1.13, 13.34], [-1.96, 7.93, 14.0], [-3.92, 6.8, 15.49], [-1.96, -1.13, 16.98], [-1.96, 7.93, 17.63], [-1.92, -1.1, 19.4], [-2.02, 7.91, 20.1], [-4.16, 6.82, 21.37], [-1.88, -1.22, 22.91], [-1.78, 7.96, 22.56], [-1.83, 7.17, 37.64], [-2.81, 4.33, 37.16], [-4.78, 6.6, 36.63], [-8.21, 0.64, 34.97], [-2.32, 5.74, 34.98], [-2.81, 8.29, 34.97], [-4.78, 6.59, 33.3], [-1.84, 7.15, 32.74], [-2.82, 4.32, 32.17], [-3.32, 6.88, 30.44], [-5.27, 5.18, 30.46], [-8.71, -0.77, 30.47], [-2.84, 4.32, 28.81], [-4.76, 6.6, 28.15], [-1.89, 7.08, 27.55], [-6.24, 6.44, 25.96], [-4.32, 8.15, 25.97], [-3.75, 5.23, 25.73], [-4.78, -1.33, 37.64], [-5.75, -4.17, 37.16], [-7.72, -1.9, 36.63], [-3.31, -1.06, 34.97], [-5.27, -2.76, 34.98], [-5.76, -0.21, 34.97], [-7.72, -1.91, 33.3], [-4.78, -1.34, 32.74], [-5.76, -4.18, 32.17], [-6.23, -1.63, 30.47], [-8.21, -3.32, 30.48], [-3.8, -2.46, 30.47], [-5.73, -4.16, 28.78], [-7.73, -1.92, 28.26], [-4.76, -1.3, 27.55], [-1.41, 4.55, 26.05], [-7.25, -0.53, 26.02], [-6.73, -3.17, 26.05], [-0.85, 2.07, 37.64], [-1.83, -0.77, 37.16], [-3.79, 1.5, 36.63], [-7.23, -4.45, 34.97], [-1.34, 0.64, 34.98], [-1.83, 3.19, 34.97], [-3.8, 1.49, 33.3], [-0.85, 2.05, 32.74], [-1.84, -0.78, 32.17], [-2.32, 1.78, 30.5], [-4.28, 0.08, 30.47], [-7.71, -5.87, 30.48], [-1.83, -0.76, 28.78], [-3.82, 1.43, 28.25], [-0.8, 2.04, 27.6], [-5.43, 1.13, 25.75], [-3.39, 2.84, 26.26], [-2.68, 0.43, 25.79], [-5.76, 3.77, 37.64], [-6.73, 0.93, 37.16], [-8.7, 3.2, 36.63], [-4.29, 4.04, 34.97], [-6.25, 2.34, 34.98], [-6.74, 4.89, 34.97], [-8.7, 3.19, 33.3], [-5.76, 3.75, 32.74], [-6.74, 0.92, 32.17], [-7.22, 3.48, 30.48], [-9.2, 1.76, 30.51], [-4.79, 2.63, 30.49], [-6.74, 0.91, 28.8], [-8.69, 3.21, 28.3], [-5.78, 3.79, 27.6], [-2.22, 9.69, 26.16], [-8.02, 4.65, 25.69], [-7.71, 1.99, 26.23]], "largest_force_eV_per_A": 0.034}, "run_times": ["structure search with the learned potential PET-MAD and D3 (177 atoms): 313 s on 16 vCPUs (AMD EPYC).", "r²SCAN+rVV10 potentials and edges of a bulk crystal in our DFT code (5 atoms): 6 s on 16 vCPUs (AMD EPYC).", "HSE06 band edges of a bulk crystal in our DFT code (5 atoms): 7 s on 16 vCPUs (AMD EPYC).", "r²SCAN+rVV10 relaxation of a slab in our DFT code, 7 runs (72 to 177 atoms): 55 to 1,265 s each on 16 vCPUs (AMD EPYC, Intel Xeon).", "r²SCAN+rVV10 single point of a slab in our DFT code, 3 runs (177 atoms): 273 to 687 s each on 60 vCPUs (Intel Xeon).", "r²SCAN+rVV10 single point of a slab in our DFT code, 4 runs (72 to 105 atoms): 69 to 140 s each on 16 vCPUs (AMD EPYC, Intel Xeon)."]}